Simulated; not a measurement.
{"series": "A monolayer of CuInP₂Se₆, of CuInP₂S₆'s type", "what_changes": "the vertical field", "about": "These values are gathered from the members' own records, and the series may have further members that aren't given here. A pair of members is compared in the methods that have both. The methods disagree on it if two put it in opposite orders, each by more than any stated margin, and it's otherwise too close to tell if one is within that margin. Signs are counted likewise. A percentage is null where the mean size is within the margin. Agreement between methods doesn't show that they're right.", "quantities": [{"quantity": "the gap in the polar form, in eV", "methods_and_checks": ["Plane-wave PAW DFT in VASP, for free-standing layers with static nuclei, each in its method's own structure. Any values in HSE06 or the RPA are instead single points on the r²SCAN+rVV10 structures. Each layer's type of structure is assumed, and it may never have been made in that form. A step is the electrostatic potential in the vacuum above less that below. The top of the reversal is the highest point of the path by which every cell reverses at once, with the lattice held and with no field or carriers. Its mirror image is then as high, and a path through a symmetric midway form crosses both. The response to a field wasn't checked against measurements. The atoms are held."], "members": [{"member": "−2 V/nm", "r²SCAN+rVV10": 1.419, "PBEsol": 1.01, "LDA": 0.983, "HSE06": 2.051}, {"member": "−1 V/nm", "r²SCAN+rVV10": 1.416, "PBEsol": 1.007, "LDA": 0.979}, {"member": "−0.4 V/nm", "r²SCAN+rVV10": 1.413, "PBEsol": 1.004, "LDA": 0.976}, {"member": "0 V/nm", "r²SCAN+rVV10": 1.411, "PBEsol": 1.002, "LDA": 0.973, "HSE06": 2.05}, {"member": "+0.4 V/nm", "r²SCAN+rVV10": 1.408, "PBEsol": 1.0, "LDA": 0.971}, {"member": "+1 V/nm", "r²SCAN+rVV10": 1.405, "PBEsol": 0.996, "LDA": 0.966}, {"member": "+2 V/nm", "r²SCAN+rVV10": 1.397, "PBEsol": 0.988, "LDA": 0.958, "HSE06": 2.041}], "agreement": {"margin": 0.003, "all methods": {"on_each_member's_sign": {"agree": 7, "disagree": 0}, "on_each_pair's_order": {"agree": 15, "disagree": 0, "too_close_to_tell": 6}}, "PBEsol against r²SCAN+rVV10": {"on_each_member's_sign": {"agree": 7, "disagree": 0}, "on_each_pair's_order": {"agree": 16, "disagree": 0, "too_close_to_tell": 5}, "mean_difference": -0.409, "mean_absolute_difference_as_percent_of_the_mean_size": 29.0, "mean_absolute_difference_in_changes_between_members_as_percent_of_their_mean_size": 3.2}, "LDA against r²SCAN+rVV10": {"on_each_member's_sign": {"agree": 7, "disagree": 0}, "on_each_pair's_order": {"agree": 16, "disagree": 0, "too_close_to_tell": 5}, "mean_difference": -0.438, "mean_absolute_difference_as_percent_of_the_mean_size": 31.0, "mean_absolute_difference_in_changes_between_members_as_percent_of_their_mean_size": 15.1}, "HSE06 against r²SCAN+rVV10": {"on_each_member's_sign": {"agree": 3, "disagree": 0}, "on_each_pair's_order": {"agree": 2, "disagree": 0, "too_close_to_tell": 1}, "mean_difference": 0.638, "mean_absolute_difference_as_percent_of_the_mean_size": 45.3, "mean_absolute_difference_in_changes_between_members_as_percent_of_their_mean_size": 54.5}}}, {"quantity": "the energy of the top of the reversal over the polar form, in meV per cell", "methods_and_checks": ["Plane-wave PAW DFT in VASP, for free-standing layers with static nuclei, each in its method's own structure. Any values in HSE06 or the RPA are instead single points on the r²SCAN+rVV10 structures. Each layer's type of structure is assumed, and it may never have been made in that form. A step is the electrostatic potential in the vacuum above less that below. The top of the reversal is the highest point of the path by which every cell reverses at once, with the lattice held and with no field or carriers. Its mirror image is then as high, and a path through a symmetric midway form crosses both. The response to a field wasn't checked against measurements. The atoms are held."], "members": [{"member": "−2 V/nm", "r²SCAN+rVV10": 100.78, "PBEsol": 53.32, "LDA": 46.15}, {"member": "−1 V/nm", "r²SCAN+rVV10": 107.91, "PBEsol": 57.99, "LDA": 50.54}, {"member": "−0.4 V/nm", "r²SCAN+rVV10": 112.27, "PBEsol": 60.86, "LDA": 53.23}, {"member": "0 V/nm", "r²SCAN+rVV10": 115.2, "PBEsol": 62.8, "LDA": 55.05}, {"member": "+0.4 V/nm", "r²SCAN+rVV10": 118.17, "PBEsol": 64.76, "LDA": 56.89}, {"member": "+1 V/nm", "r²SCAN+rVV10": 122.66, "PBEsol": 67.75, "LDA": 59.68}, {"member": "+2 V/nm", "r²SCAN+rVV10": 130.26, "PBEsol": 72.84, "LDA": 64.43}], "agreement": {"margin": 0.05, "all methods": {"on_each_member's_sign": {"agree": 7, "disagree": 0}, "on_each_pair's_order": {"agree": 21, "disagree": 0}}, "PBEsol against r²SCAN+rVV10": {"on_each_member's_sign": {"agree": 7, "disagree": 0}, "on_each_pair's_order": {"agree": 21, "disagree": 0}, "mean_difference": -52.4, "mean_absolute_difference_as_percent_of_the_mean_size": 45.5, "mean_absolute_difference_in_changes_between_members_as_percent_of_their_mean_size": 33.8}, "LDA against r²SCAN+rVV10": {"on_each_member's_sign": {"agree": 7, "disagree": 0}, "on_each_pair's_order": {"agree": 21, "disagree": 0}, "mean_difference": -60.2, "mean_absolute_difference_as_percent_of_the_mean_size": 52.2, "mean_absolute_difference_in_changes_between_members_as_percent_of_their_mean_size": 38.0}}}, {"quantity": "the energy of the mirror image of the reversal's top over the polar form, in meV per cell", "methods_and_checks": ["Plane-wave PAW DFT in VASP, for free-standing layers with static nuclei, each in its method's own structure. Any values in HSE06 or the RPA are instead single points on the r²SCAN+rVV10 structures. Each layer's type of structure is assumed, and it may never have been made in that form. A step is the electrostatic potential in the vacuum above less that below. The top of the reversal is the highest point of the path by which every cell reverses at once, with the lattice held and with no field or carriers. Its mirror image is then as high, and a path through a symmetric midway form crosses both. The response to a field wasn't checked against measurements. The atoms are held."], "members": [{"member": "−2 V/nm", "r²SCAN+rVV10": 100.78, "PBEsol": 48.31, "LDA": 40.69}, {"member": "−1 V/nm", "r²SCAN+rVV10": 107.91, "PBEsol": 55.48, "LDA": 47.81}, {"member": "−0.4 V/nm", "r²SCAN+rVV10": 112.27, "PBEsol": 59.86, "LDA": 52.14}, {"member": "0 V/nm", "r²SCAN+rVV10": 115.2, "PBEsol": 62.8, "LDA": 55.05}, {"member": "+0.4 V/nm", "r²SCAN+rVV10": 118.17, "PBEsol": 65.76, "LDA": 57.98}, {"member": "+1 V/nm", "r²SCAN+rVV10": 122.65, "PBEsol": 70.25, "LDA": 62.41}, {"member": "+2 V/nm", "r²SCAN+rVV10": 130.26, "PBEsol": 77.85, "LDA": 69.89}], "agreement": {"margin": 0.05, "all methods": {"on_each_member's_sign": {"agree": 7, "disagree": 0}, "on_each_pair's_order": {"agree": 21, "disagree": 0}}, "PBEsol against r²SCAN+rVV10": {"on_each_member's_sign": {"agree": 7, "disagree": 0}, "on_each_pair's_order": {"agree": 21, "disagree": 0}, "mean_difference": -52.4, "mean_absolute_difference_as_percent_of_the_mean_size": 45.5, "mean_absolute_difference_in_changes_between_members_as_percent_of_their_mean_size": 0.2}, "LDA against r²SCAN+rVV10": {"on_each_member's_sign": {"agree": 7, "disagree": 0}, "on_each_pair's_order": {"agree": 21, "disagree": 0}, "mean_difference": -60.2, "mean_absolute_difference_as_percent_of_the_mean_size": 52.2, "mean_absolute_difference_in_changes_between_members_as_percent_of_their_mean_size": 1.0}}}]}